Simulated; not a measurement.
{"subject": "A substitution in water: the Si–O bond of Si(OH)₂F–OH, attacked in water by H₃O⁺ (hydrolysis), with 3 further water molecules", "context": "The molecule can be a dissolved product of etching. The etchant is met in acid baths. Clusters and etchants are crossed systematically, so this needn't be a workable etch, and one step's rate isn't a film's etch rate.", "cluster_smiles": "O[Si:1](O)(F)[OH:2]", "etchant_smiles": "[OH3+:3]", "numbered_atoms": "1 is the centre, 2 leaves it, and 3 or an atom like it attacks. Protons on N, O, S and halogens are free to move, so the names are of the starting forms.", "total_charge": 1, "method": {"search": "A learned potential (OrbMol-v2), with a correction for the solvent that we fitted to DFT, searched at random for the complexes, intermediates and saddles, with protons passing directly or by way of the other molecules. It kept only paths on which the named etchant breaks the named bond, though a water may bind the centre too, and which leave the cluster's other bonds whole. So an attack by another of the molecules, on another bond or on a capping group may be faster. Most of that search ran on a quicker network that we taught to copy the potential, which then refined the lowest. All structures are closed shells, so no path by way of radicals, or of the solid's own electrons and holes, was searched.", "structures_and_vibrations": "B3LYP-D4 in PySCF, in a C-PCM continuum of water with SMD's radii (but at least 2 Å for metals), then converged the lowest candidates, followed each saddle downhill to both its ends by relaxations in short steps, and gave the vibrations, by differences of its forces. Its basis is def2-SVP on H to F, and def2-TZVP on heavier atoms without the main groups' f functions, with diffuse functions on N, chalcogens and halogens. Every structure, vibration and energy here is from DFT or beyond. ", "energies": "Final energies are single points by PySCF, in the def2-TZVPD basis with density fitting, in SMD's continuum of water at 25 °C, with SMD18's radii for Br and I and at least 2 Å for each metal. Elements past Kr have def2's scalar-relativistic core potentials, and there is no other relativity, no spin–orbit coupling and no counterpoise correction. The second continuum is C-PCM, with 1.2 times the van der Waals radii (1.32 Å for H, and at least 2.4 Å for metals) and no surface tensions. The values in a vacuum are on the same structures. There most ions with two or more negative charges don't bind their last electrons, which only the basis holds in. CCSD(T) is a composite estimate of its basis limit in a vacuum, with ωB97M-V's solvation energy added: Hartree–Fock in quadruple zeta, MP2's correlation extrapolated from triple and quadruple zeta (both by PySCF), and Psi4's DLPNO-CCSD(T) less its local MP2 in triple zeta, with its normal cut-offs, but for a tight one on pairs and looser ones on triples. The bases are jun-cc-pV(n+d)Z for H, B to F and Al to Cl, cc-pwCVnZ for the d block, and aug-cc-pwCVnZ less its highest diffuse shell for the heavier p block, with core potentials from Cu on. The d block's outer cores and the heavier p block's d shells are correlated, and other cores are frozen. On 14 small reactions of ours, the local approximation was 0.014 eV (0.6% of their mean size) from canonical CCSD(T) on average, and at most 0.04 eV (3%), and bound every complex a little too weakly.", "charges_and_bond_orders": "Charges, Wiberg's bond orders (both in intrinsic atomic orbitals) and frontier levels are ωB97M-V's in SMD. Atoms are numbered by their lines in that point's own structure, and angles are in degrees.", "free_energies": "A free energy adds to each method's energy the zero-point and thermal terms of a rigid rotor and harmonic oscillator, with Grimme's free-rotor entropy for soft modes, at 1 mol/L. Each state is the lowest arrangement that was found for it, with no symmetry number or entropy of conformers, so values are for one bond. Changes of conformer and of hydrogen bonds, the moves of protons away from an intermediate's centre or within the reactants' and products' complexes, and a metal's uptake of water are all taken to be fast.", "barriers_and_rates": "The barrier is the largest rise in free energy along the path, from the separate reactants, their complex, or any intermediate that is reached before that rise's top. B3LYP-D4, with estimated thermal terms, judges which minima off the path are so reached. But where such a minimum seemed deep enough to raise the barrier, and its way in lay within about 30 kJ/mol of that top, ωB97M-V at 25 °C settles it for all methods. Every method's barrier is along the path that is lowest by ωB97M-V, which needn't be its own lowest. Rates are Eyring's, with no tunnelling or recrossing. The continuum is that of pure water at 25 °C at every temperature, which is a rough stand-in for a hot or concentrated bath, and its own entropy is counted in the energy. Bringing molecules together costs a gas's entropy here, so a barrier from the separate reactants probably grows too fast with temperature, by roughly 15 kJ/mol in 100 K, and these rates give no reliable activation energy."}, "known_errors": "These calculations missed their check against measurements, in every method. On 31 measured rates of molecules in water, ωB97M-V's barriers are 13 kJ/mol (17%) off on average, which is over a hundredfold in rate. It orders 49 of 53 clearly different pairs of molecules' rates rightly, but its differences are about as far off as the measured ones are large. Against 19 etch rates of Si, Ge and their compounds, each taken as one site's barrier, it's 27 kJ/mol (30%) off, and orders only 16 of 21 clear pairs rightly, so it doesn't predict selectivities. Its 22 activation energies are 30 kJ/mol (51%) too low on average. No molecule tested an oxidation, fluoride's attack on Si, or any bond of Si or Ge but Si–O, and nothing tested HfO₂, ZrO₂, a low-k film or any III–V compound but AlN. For Si–O bonds, ωB97M-V's barriers are 13 kJ/mol (19%) too high on average for four methylsiloxanes with H₃O⁺ and OH⁻, but 30 (30%) too low against six etch rates of silica. H₃O⁺ has to stay beside the bond, and one of its own few waters attacks, so its barrier is probably higher than in a bath. Water's own path also runs in such a bath, so a barrier above water's doesn't mean that this etchant slows the step. In our own tests, three new searches in place of the one, with an earlier and less thorough way of following them up, moved 102 barriers by 4 kJ/mol (6%) on average, 13 of them by over 10, and by at most 26. Converging and vibrating the structures again in a triple-zeta basis on every atom moved 21 smaller cases' barriers by 1.2 kJ/mol (1.4%) on average, and by at most 4. The forces leave out the grid's response. Adding it, on a finer grid, moved 34 structures' free energies by 0.3 kJ/mol on average (0.4% of a typical barrier), and by at most 3.", "separate_reactants": {"about": "The zero of every level is the cluster alone at 1 mol/L, and the etchant together with its waters at 1 mol/L, each in the continuum.", "cluster": {"centre": "Si2", "centre's_charge": 2.03, "centre's_neighbours": [{"atoms": "Si2–O4", "group": "OH, which leaves", "length_ang": 1.617, "bond_order": 0.77, "charge": -0.91, "hydrogen_bonds_accepted": 0}, {"atoms": "Si2–O1", "group": "OH", "length_ang": 1.621, "bond_order": 0.77, "charge": -0.91, "hydrogen_bonds_accepted": 0, "angle_from_the_leaving_atom": 104}, {"atoms": "Si2–O3", "group": "OH", "length_ang": 1.624, "bond_order": 0.77, "charge": -0.92, "hydrogen_bonds_accepted": 0, "angle_from_the_leaving_atom": 110}, {"atoms": "Si2–F5", "group": "F", "length_ang": 1.612, "bond_order": 0.62, "charge": -0.59, "hydrogen_bonds_accepted": 0, "angle_from_the_leaving_atom": 111}], "highest_filled_eV": -11.903, "lowest_empty_eV": 0.567}, "etchant_with_its_waters": {"molecules": "H₃O⁺ + 3 H₂O", "highest_filled_eV": -12.24, "imaginary_modes_counted_as_real_per_cm": ["30i"]}}, "mechanism": "associative: the centre takes a new group, and the bond breaks afterwards", "lowest_path_found": [{"point": "the reactants' complex", "molecules": "SiH₃O₃F + H₃O⁺ + 3 H₂O", "energy_without_thermal_terms_by_ωB97M-V_kJ_per_mol": -42.8, "centre": "Si2", "centre's_charge": 2.01, "centre's_neighbours": [{"atoms": "Si2–O5", "group": "OH, which leaves", "length_ang": 1.616, "bond_order": 0.8, "charge": -0.93, "hydrogen_bonds_accepted": 0}, {"atoms": "Si2–O1", "group": "OH", "length_ang": 1.641, "bond_order": 0.72, "charge": -0.89, "hydrogen_bonds_accepted": 1, "angle_from_the_leaving_atom": 113}, {"atoms": "Si2–O3", "group": "OH", "length_ang": 1.612, "bond_order": 0.79, "charge": -0.93, "hydrogen_bonds_accepted": 0, "angle_from_the_leaving_atom": 116}, {"atoms": "Si2–F4", "group": "F", "length_ang": 1.607, "bond_order": 0.62, "charge": -0.59, "hydrogen_bonds_accepted": 0, "angle_from_the_leaving_atom": 105}]}, {"point": "saddle 1", "what": "Between the two ends of its descents, Si2–O7 forms.", "unstable_mode_per_cm": "141i", "that_mode_mostly_changes": ["Si2–O7"], "free_energy_at_25_C_kJ_per_mol": {"ωB97M-V": 60.0, "PBE0-D3(BJ)": 62.1, "r²SCAN-D4": 57.4, "LC-ωPBE-D3(BJ)": 66.1, "CCSD(T)": 66.0, "ωB97M-V in C-PCM": 65.7}, "energy_without_thermal_terms_by_ωB97M-V_kJ_per_mol": -17.3, "note": "By ωB97M-V, with the thermal terms, it lies under a neighbouring minimum, and so is no barrier from that side.", "centre": "Si2", "centre's_charge": 1.97, "centre's_neighbours": [{"atoms": "Si2–O5", "group": "OH, which leaves", "length_ang": 1.65, "bond_order": 0.72, "charge": -0.88, "hydrogen_bonds_accepted": 1}, {"atoms": "Si2–O1", "group": "OH", "length_ang": 1.658, "bond_order": 0.69, "charge": -0.86, "hydrogen_bonds_accepted": 1, "angle_from_the_leaving_atom": 114}, {"atoms": "Si2–O3", "group": "OH", "length_ang": 1.632, "bond_order": 0.77, "charge": -0.91, "hydrogen_bonds_accepted": 0, "angle_from_the_leaving_atom": 120}, {"atoms": "Si2–F4", "group": "F", "length_ang": 1.639, "bond_order": 0.58, "charge": -0.61, "hydrogen_bonds_accepted": 0, "angle_from_the_leaving_atom": 100}, {"atoms": "Si2–O7", "group": "OH₂", "length_ang": 2.275, "bond_order": 0.21, "charge": -0.73, "hydrogen_bonds_accepted": 0, "angle_from_the_leaving_atom": 80}]}, {"point": "intermediate 1", "what": "an adduct", "molecules": "SiH₅O₄F + H₃O⁺ + 2 H₂O", "free_energy_at_25_C_kJ_per_mol": {"ωB97M-V": 61.4, "PBE0-D3(BJ)": 64.3, "r²SCAN-D4": 59.0, "LC-ωPBE-D3(BJ)": 65.5, "CCSD(T)": 67.3, "ωB97M-V in C-PCM": 75.2}, "energy_without_thermal_terms_by_ωB97M-V_kJ_per_mol": -24.5, "centre": "Si2", "centre's_charge": 1.94, "centre's_neighbours": [{"atoms": "Si2–O5", "group": "OH, which leaves", "length_ang": 1.688, "bond_order": 0.65, "charge": -0.85, "hydrogen_bonds_accepted": 1}, {"atoms": "Si2–O1", "group": "OH", "length_ang": 1.656, "bond_order": 0.73, "charge": -0.92, "hydrogen_bonds_accepted": 0, "angle_from_the_leaving_atom": 118}, {"atoms": "Si2–O3", "group": "OH", "length_ang": 1.656, "bond_order": 0.73, "charge": -0.92, "hydrogen_bonds_accepted": 0, "angle_from_the_leaving_atom": 118}, {"atoms": "Si2–F4", "group": "F", "length_ang": 1.691, "bond_order": 0.53, "charge": -0.64, "hydrogen_bonds_accepted": 0, "angle_from_the_leaving_atom": 93}, {"atoms": "Si2–O9", "group": "OH₂", "length_ang": 1.9, "bond_order": 0.38, "charge": -0.69, "hydrogen_bonds_accepted": 0, "angle_from_the_leaving_atom": 88}]}, {"point": "saddle 2", "what": "Between the two ends of its descents, H19 moves from O9 to O5.", "unstable_mode_per_cm": "462i", "that_mode_mostly_changes": ["O9–H19", "O5–H19"], "free_energy_at_25_C_kJ_per_mol": {"ωB97M-V": 58.1, "PBE0-D3(BJ)": 58.2, "r²SCAN-D4": 51.6, "LC-ωPBE-D3(BJ)": 58.7, "CCSD(T)": 64.1, "ωB97M-V in C-PCM": 65.8}, "energy_without_thermal_terms_by_ωB97M-V_kJ_per_mol": -8.5, "note": "By ωB97M-V, with the thermal terms, it lies under a neighbouring minimum, and so is no barrier from that side.", "centre": "Si2", "centre's_charge": 1.95, "centre's_neighbours": [{"atoms": "Si2–O5", "group": "OH, which leaves", "length_ang": 1.691, "bond_order": 0.62, "charge": -0.8, "hydrogen_bonds_accepted": 1}, {"atoms": "Si2–O1", "group": "OH", "length_ang": 1.653, "bond_order": 0.73, "charge": -0.92, "hydrogen_bonds_accepted": 0, "angle_from_the_leaving_atom": 120}, {"atoms": "Si2–O3", "group": "OH₂", "length_ang": 1.913, "bond_order": 0.37, "charge": -0.69, "hydrogen_bonds_accepted": 0, "angle_from_the_leaving_atom": 85}, {"atoms": "Si2–F4", "group": "F", "length_ang": 1.68, "bond_order": 0.54, "charge": -0.63, "hydrogen_bonds_accepted": 0, "angle_from_the_leaving_atom": 92}, {"atoms": "Si2–O8", "group": "OH", "length_ang": 1.654, "bond_order": 0.73, "charge": -0.92, "hydrogen_bonds_accepted": 0, "angle_from_the_leaving_atom": 117}], "other_changing_bonds": [{"atoms": "O5–H19", "length_ang": 1.214, "bond_order": 0.4}, {"atoms": "O9–H19", "length_ang": 1.2, "bond_order": 0.42}], "other_imaginary_modes_counted_as_real_per_cm": ["23i"]}, {"point": "intermediate 2", "what": "an adduct", "molecules": "SiH₆O₄F⁺ + 3 H₂O", "free_energy_at_25_C_kJ_per_mol": {"ωB97M-V": 59.4, "PBE0-D3(BJ)": 60.2, "r²SCAN-D4": 54.5, "LC-ωPBE-D3(BJ)": 60.0, "CCSD(T)": 64.0, "ωB97M-V in C-PCM": 63.0}, "energy_without_thermal_terms_by_ωB97M-V_kJ_per_mol": -12.7, "centre": "Si2", "centre's_charge": 1.96, "centre's_neighbours": [{"atoms": "Si2–O5", "group": "OH₂, which leaves", "length_ang": 1.717, "bond_order": 0.57, "charge": -0.74, "hydrogen_bonds_accepted": 0}, {"atoms": "Si2–O1", "group": "OH", "length_ang": 1.648, "bond_order": 0.74, "charge": -0.91, "hydrogen_bonds_accepted": 0, "angle_from_the_leaving_atom": 117}, {"atoms": "Si2–O3", "group": "OH₂", "length_ang": 1.879, "bond_order": 0.4, "charge": -0.69, "hydrogen_bonds_accepted": 0, "angle_from_the_leaving_atom": 88}, {"atoms": "Si2–F4", "group": "F", "length_ang": 1.676, "bond_order": 0.54, "charge": -0.63, "hydrogen_bonds_accepted": 0, "angle_from_the_leaving_atom": 90}, {"atoms": "Si2–O8", "group": "OH", "length_ang": 1.649, "bond_order": 0.74, "charge": -0.91, "hydrogen_bonds_accepted": 0, "angle_from_the_leaving_atom": 117}]}, {"point": "saddle 3", "what": "Between the two ends of its descents, H21 moves from O9 to O7.", "unstable_mode_per_cm": "438i", "that_mode_mostly_changes": ["O9–H21", "O7–H21"], "free_energy_at_25_C_kJ_per_mol": {"ωB97M-V": 59.5, "PBE0-D3(BJ)": 59.4, "r²SCAN-D4": 53.0, "LC-ωPBE-D3(BJ)": 59.7, "CCSD(T)": 65.8, "ωB97M-V in C-PCM": 66.6}, "energy_without_thermal_terms_by_ωB97M-V_kJ_per_mol": -9.2, "note": "By ωB97M-V, with the thermal terms, it lies under a neighbouring minimum, and so is no barrier from that side.", "centre": "Si2", "centre's_charge": 1.95, "centre's_neighbours": [{"atoms": "Si2–O5", "group": "OH₂, which leaves", "length_ang": 1.91, "bond_order": 0.37, "charge": -0.69, "hydrogen_bonds_accepted": 0}, {"atoms": "Si2–O1", "group": "OH", "length_ang": 1.653, "bond_order": 0.73, "charge": -0.92, "hydrogen_bonds_accepted": 0, "angle_from_the_leaving_atom": 84}, {"atoms": "Si2–O3", "group": "OH", "length_ang": 1.653, "bond_order": 0.73, "charge": -0.92, "hydrogen_bonds_accepted": 0, "angle_from_the_leaving_atom": 85}, {"atoms": "Si2–F4", "group": "F", "length_ang": 1.681, "bond_order": 0.54, "charge": -0.63, "hydrogen_bonds_accepted": 0, "angle_from_the_leaving_atom": 179}, {"atoms": "Si2–O9", "group": "OH", "length_ang": 1.692, "bond_order": 0.62, "charge": -0.8, "hydrogen_bonds_accepted": 1, "angle_from_the_leaving_atom": 88}], "other_changing_bonds": [{"atoms": "O7–H21", "length_ang": 1.19, "bond_order": 0.43}, {"atoms": "O9–H21", "length_ang": 1.221, "bond_order": 0.4}]}, {"point": "intermediate 3", "what": "an adduct", "molecules": "SiH₅O₄F + H₃O⁺ + 2 H₂O", "free_energy_at_25_C_kJ_per_mol": {"ωB97M-V": 60.5, "PBE0-D3(BJ)": 63.4, "r²SCAN-D4": 58.1, "LC-ωPBE-D3(BJ)": 64.7, "CCSD(T)": 66.3, "ωB97M-V in C-PCM": 74.5}, "energy_without_thermal_terms_by_ωB97M-V_kJ_per_mol": -24.4, "centre": "Si2", "centre's_charge": 1.94, "centre's_neighbours": [{"atoms": "Si2–O5", "group": "OH₂, which leaves", "length_ang": 1.898, "bond_order": 0.38, "charge": -0.69, "hydrogen_bonds_accepted": 0}, {"atoms": "Si2–O1", "group": "OH", "length_ang": 1.656, "bond_order": 0.73, "charge": -0.92, "hydrogen_bonds_accepted": 0, "angle_from_the_leaving_atom": 85}, {"atoms": "Si2–O3", "group": "OH", "length_ang": 1.688, "bond_order": 0.65, "charge": -0.85, "hydrogen_bonds_accepted": 1, "angle_from_the_leaving_atom": 88}, {"atoms": "Si2–F4", "group": "F", "length_ang": 1.692, "bond_order": 0.53, "charge": -0.64, "hydrogen_bonds_accepted": 0, "angle_from_the_leaving_atom": 180}, {"atoms": "Si2–O9", "group": "OH", "length_ang": 1.656, "bond_order": 0.73, "charge": -0.92, "hydrogen_bonds_accepted": 0, "angle_from_the_leaving_atom": 85}]}, {"point": "saddle 4", "what": "Between the two ends of its descents, Si2–O5 breaks.", "unstable_mode_per_cm": "129i", "that_mode_mostly_changes": ["Si2–O5"], "free_energy_at_25_C_kJ_per_mol": {"ωB97M-V": 62.3, "PBE0-D3(BJ)": 63.9, "r²SCAN-D4": 59.9, "LC-ωPBE-D3(BJ)": 68.4, "CCSD(T)": 68.2, "ωB97M-V in C-PCM": 66.4}, "energy_without_thermal_terms_by_ωB97M-V_kJ_per_mol": -14.0, "centre": "Si2", "centre's_charge": 1.98, "centre's_neighbours": [{"atoms": "Si2–O5", "group": "OH₂, which leaves", "length_ang": 2.322, "bond_order": 0.19, "charge": -0.74, "hydrogen_bonds_accepted": 0}, {"atoms": "Si2–O1", "group": "OH", "length_ang": 1.634, "bond_order": 0.77, "charge": -0.91, "hydrogen_bonds_accepted": 0, "angle_from_the_leaving_atom": 78}, {"atoms": "Si2–O3", "group": "OH", "length_ang": 1.641, "bond_order": 0.74, "charge": -0.88, "hydrogen_bonds_accepted": 1, "angle_from_the_leaving_atom": 81}, {"atoms": "Si2–F4", "group": "F", "length_ang": 1.637, "bond_order": 0.58, "charge": -0.61, "hydrogen_bonds_accepted": 0, "angle_from_the_leaving_atom": 178}, {"atoms": "Si2–O8", "group": "OH", "length_ang": 1.659, "bond_order": 0.69, "charge": -0.87, "hydrogen_bonds_accepted": 1, "angle_from_the_leaving_atom": 82}]}, {"point": "the products' complex", "molecules": "SiH₃O₃F + H₃O⁺ + 3 H₂O", "energy_without_thermal_terms_by_ωB97M-V_kJ_per_mol": -42.8, "centre": "Si2", "centre's_charge": 2.01, "centre's_neighbours": [{"atoms": "Si2–O5", "group": "OH₂, which leaves", "length_ang": 3.805, "bond_order": 0, "charge": -0.7, "hydrogen_bonds_accepted": 2}, {"atoms": "Si2–O1", "group": "OH", "length_ang": 1.612, "bond_order": 0.8, "charge": -0.93, "hydrogen_bonds_accepted": 0}, {"atoms": "Si2–O3", "group": "OH", "length_ang": 1.616, "bond_order": 0.8, "charge": -0.93, "hydrogen_bonds_accepted": 0}, {"atoms": "Si2–F4", "group": "F", "length_ang": 1.607, "bond_order": 0.62, "charge": -0.59, "hydrogen_bonds_accepted": 0}, {"atoms": "Si2–O8", "group": "OH", "length_ang": 1.641, "bond_order": 0.72, "charge": -0.89, "hydrogen_bonds_accepted": 1}], "imaginary_modes_counted_as_real_per_cm": ["25i"]}], "barrier": {"range_over_the_methods_kJ_per_mol": 15.3, "that_range_as_percent_of_ωB97M-V's_barrier": 25, "by_ωB97M-V_it_runs": "from the separate reactants to saddle 4", "its_parts_by_ωB97M-V_kJ_per_mol": {"the_continuum": 17.7, "zero_point_energy": 17.3, "thermal_enthalpy": -6.3, "minus_T_times_entropy": 65.2}, "the_same_rise_by_the_structures'_B3LYP-D4_kJ_per_mol": 61.6}, "rates": [{"celsius": 25, "barrier_by_ωB97M-V_kJ_per_mol": 62.3, "log10_of_the_rate_per_second_with_1_mol_per_L_of_etchant": {"ωB97M-V": 1.9, "PBE0-D3(BJ)": 1.5, "r²SCAN-D4": 2.3, "LC-ωPBE-D3(BJ)": 0.8, "CCSD(T)": 0.8, "ωB97M-V in C-PCM": -0.4}, "log10_of_the_dilute_rate_constant_from_the_separate_reactants_by_ωB97M-V_L_per_mol_s": 1.9}, {"celsius": 80, "barrier_by_ωB97M-V_kJ_per_mol": 73.7, "log10_of_the_rate_per_second_with_1_mol_per_L_of_etchant": {"ωB97M-V": 2.0, "PBE0-D3(BJ)": 1.6, "r²SCAN-D4": 2.3, "LC-ωPBE-D3(BJ)": 1.1, "CCSD(T)": 1.1, "ωB97M-V in C-PCM": 0.0}}, {"celsius": 160, "barrier_by_ωB97M-V_kJ_per_mol": 90.2, "log10_of_the_rate_per_second_with_1_mol_per_L_of_etchant": {"ωB97M-V": 2.1, "PBE0-D3(BJ)": 1.7, "r²SCAN-D4": 2.4, "LC-ωPBE-D3(BJ)": 1.3, "CCSD(T)": 1.4, "ωB97M-V in C-PCM": 0.4}}], "other_saddles_or_held_points": {"about": "These are the structures' own B3LYP-D4 energies, with no thermal terms, above the reactants' complex. None is on the paths above.", "list": [{"between": ["the products' complex", "intermediate 2"], "is_a_saddle": true, "energy_kJ_per_mol": 53.8, "changing_bonds_ang": ["Si–O 2.03", "O–H 1.22", "O–H 1.19"]}, {"between": ["the reactants' complex", "intermediate 2"], "is_a_saddle": true, "energy_kJ_per_mol": 58.6, "changing_bonds_ang": ["Si–O 2.23", "O–H 1.07", "O–H 1.40"]}]}, "starts_in_the_search": 10622, "series": ["Si–OH, with OH or F on the centre, in which what changes is the number of F groups on the centre", "Si(OH)₂F–OH with each etchant"], "structures_ang": {"the separate cluster": ["O -1.087 -1.129 0.441", "Si -0.142 0.113 -0.001", "O 1.451 -0.195 -0.054", "O -0.678 0.520 -1.471", "F -0.366 1.325 1.038", "H -0.945 -1.585 1.284", "H 1.980 -0.239 0.757", "H -0.212 1.190 -1.994"], "the reactants' complex": ["O -1.197 -1.831 -0.792", "Si -2.021 -0.448 -0.478", "O -1.532 0.665 -1.537", "F -3.573 -0.713 -0.797", "O -1.980 -0.018 1.079", "O 0.409 -0.065 2.383", "O 1.516 -1.538 -1.290", "O 1.842 0.442 0.248", "O 0.507 2.357 -0.939", "H -1.392 -2.629 -0.275", "H -0.813 1.308 -1.319", "H -1.129 -0.036 1.585", "H 0.568 -1.776 -1.168", "H 0.609 -0.920 2.800", "H 0.501 0.596 3.090", "H 1.741 -0.388 -0.376", "H 2.022 -2.322 -1.023", "H 1.374 1.217 -0.202", "H 1.333 0.246 1.101", "H 0.943 2.743 -1.717", "H 0.273 3.110 -0.371"], "saddle 1": ["O 1.313 0.001 -1.052", "Si 1.478 -1.280 -0.012", "O 1.261 -2.791 -0.590", "F 3.113 -1.338 0.094", "O 1.094 -0.940 1.557", "O -0.380 1.392 2.024", "O -0.792 -1.249 -0.152", "O -0.263 2.004 -0.426", "O -2.281 0.745 -1.478", "H 2.130 0.290 -1.492", "H 0.343 -3.043 -0.769", "H 0.147 0.558 1.993", "H -1.281 -0.585 -0.688", "H 0.099 1.984 2.625", "H -0.343 1.852 0.603", "H -1.126 1.672 -0.837", "H -1.218 -1.242 0.720", "H 1.831 -0.992 2.187", "H 0.413 1.314 -0.719", "H -2.353 0.777 -2.446", "H -3.184 0.869 -1.142"], "intermediate 1": ["O 1.749 1.662 -1.138", "Si 1.695 0.618 0.147", "O 1.718 1.137 1.719", "F 3.342 0.239 0.096", "O 1.237 -0.979 -0.153", "O -1.146 -1.810 -0.370", "O -1.646 0.247 -1.931", "O -1.712 -0.490 1.831", "O -0.154 1.052 0.207", "H 2.617 1.730 -1.562", "H 2.579 1.054 2.155", "H 1.968 -1.608 -0.259", "H -2.615 -0.194 2.034", "H -1.511 -1.465 0.504", "H -0.139 -1.573 -0.305", "H -2.543 0.603 -2.045", "H -1.484 -1.157 -1.061", "H -1.250 0.240 -2.818", "H -1.354 -0.836 2.665", "H -0.666 0.917 -0.632", "H -0.688 0.612 0.918"], "saddle 2": ["O 2.439 0.293 -1.369", "Si 1.366 -0.302 -0.261", "O 0.157 -0.338 -1.744", "F 2.409 -0.172 1.050", "O 0.237 0.734 0.454", "O -2.286 -1.289 -1.367", "O 0.575 1.796 2.807", "O 1.101 -1.927 -0.102", "O -2.114 1.009 -0.015", "H 3.322 0.479 -1.018", "H 0.551 -0.621 -2.586", "H 0.437 1.111 1.372", "H -2.377 -2.121 -0.873", "H -2.858 -1.380 -2.147", "H -0.732 -0.792 -1.654", "H 1.175 2.559 2.778", "H 0.971 1.196 3.461", "H 1.561 -2.339 0.644", "H -0.943 0.887 0.213", "H -2.386 0.163 -0.468", "H -2.604 1.053 0.825"], "intermediate 2": ["O 2.218 0.163 -0.616", "Si 1.144 -0.865 0.099", "O 0.217 -0.783 -1.534", "F 1.921 -0.915 1.583", "O -0.233 -0.156 0.840", "O -0.580 1.504 -2.507", "O -0.472 0.316 3.321", "O 1.119 -2.499 -0.121", "O -2.139 1.012 -0.270", "H 2.933 0.471 -0.040", "H -0.521 -1.402 -1.666", "H -0.276 0.015 1.859", "H 0.051 2.240 -2.448", "H -0.887 1.494 -3.429", "H -0.036 0.103 -1.949", "H 0.285 0.795 3.696", "H -0.537 -0.500 3.844", "H 1.496 -3.015 0.607", "H -1.055 0.294 0.352", "H -1.770 1.307 -1.134", "H -2.878 0.421 -0.488"], "saddle 3": ["O -1.811 2.104 -0.122", "Si -0.307 1.418 -0.110", "O 0.914 1.921 0.884", "F 0.244 2.235 -1.472", "O -0.947 0.499 1.438", "O 0.764 -0.384 -3.290", "O 0.060 -2.284 0.130", "O 0.539 -1.378 2.594", "O -0.124 -0.091 -0.853", "H -1.982 2.688 -0.875", "H 1.591 2.458 0.447", "H -1.833 0.105 1.378", "H -0.361 -0.148 1.929", "H 0.294 0.163 -3.941", "H 1.695 -0.123 -3.378", "H 0.270 -2.129 1.093", "H -0.787 -2.762 0.097", "H 1.461 -1.166 2.817", "H 0.163 -1.793 3.388", "H 0.225 -0.131 -1.801", "H -0.068 -1.203 -0.351"], "intermediate 3": ["O 2.481 0.488 -0.913", "Si 1.712 0.262 0.537", "O 0.393 1.253 0.895", "F 2.779 1.233 1.420", "O 0.517 -0.832 -0.453", "O -1.722 -1.666 0.857", "O -1.082 0.419 -2.278", "O -1.997 0.852 0.147", "O 1.947 -1.088 1.467", "H 3.236 1.093 -0.875", "H 0.592 2.028 1.442", "H 0.065 -0.407 -1.228", "H -2.106 -0.099 0.464", "H -0.205 -1.275 0.065", "H -2.257 -2.375 0.464", "H -0.754 1.183 -2.780", "H -1.568 -0.128 -2.918", "H -1.838 0.770 -0.846", "H -1.059 1.108 0.507", "H -1.678 -1.864 1.807", "H 2.544 -0.956 2.218"], "saddle 4": ["O -1.059 -2.267 1.897", "Si -1.273 -1.019 0.864", "O -1.092 0.521 1.402", "F -2.902 -1.014 0.698", "O 1.031 -0.998 1.152", "O -0.886 2.531 -0.584", "O 2.636 0.466 -0.637", "O -0.839 -1.256 -0.720", "O 0.386 0.762 -1.886", "H -1.865 -2.710 2.204", "H -0.243 0.733 1.820", "H 1.608 -0.523 0.512", "H -1.718 2.818 -0.995", "H 1.395 -1.895 1.220", "H -1.146 1.960 0.173", "H 3.055 1.259 -0.261", "H 3.341 -0.003 -1.112", "H -0.119 1.551 -1.434", "H -1.548 -1.578 -1.302", "H 1.314 0.726 -1.475", "H -0.077 -0.063 -1.538"], "the products' complex": ["O 1.431 -1.191 1.221", "Si -0.127 -1.522 1.466", "O -0.953 -2.066 0.189", "F -0.159 -2.723 2.532", "O 2.275 -0.077 -1.108", "O 0.151 1.449 -1.266", "O -1.788 -0.265 -1.676", "O -0.814 -0.206 2.165", "O -0.248 2.273 1.089", "H 1.754 -0.818 0.364", "H -1.281 -1.436 -0.501", "H 3.119 0.400 -1.028", "H -0.615 0.819 -1.464", "H 2.391 -0.690 -1.852", "H 0.994 0.890 -1.255", "H -2.675 0.092 -1.497", "H -1.829 -0.615 -2.581", "H -0.430 1.445 1.593", "H -1.751 -0.234 2.416", "H 0.009 1.817 -0.299", "H 0.546 2.659 1.493"]}, "run_times": ["search by a learned potential (OrbMol-v2) plus a model of solvation, 2 runs (13 to 21 atoms): 310 to 1,376 s each on 16 vCPUs (AMD EPYC).", "convergence of saddles, with the descents to their ends, by B3LYP-D4 in C-PCM water, in PySCF, 6 runs (21 atoms): 268 to 409 s each on 8 vCPUs (AMD EPYC, Intel Xeon).", "relaxation of the lowest candidates by B3LYP-D4 in C-PCM water, in PySCF, 6 runs (21 atoms): 209 to 390 s each on 8 vCPUs (AMD EPYC, Intel Xeon).", "vibrations by B3LYP-D4 in C-PCM water, in PySCF, 9 runs (21 atoms): 268 to 389 s each on 16 vCPUs (AMD EPYC, Intel Xeon).", "def2-TZVPD single points in PySCF, in four functionals in SMD water, and in ωB97M-V also in C-PCM and a vacuum, 14 runs (3 to 21 atoms): 18 to 496 s each on 4 vCPUs (AMD EPYC, Intel Xeon).", "search by a learned potential (OrbMol-v2) plus a model of solvation, 2 runs (3 to 8 atoms): 10 to 142 s each on 4 vCPUs (AMD EPYC).", "relaxation of the lowest candidates by B3LYP-D4 in C-PCM water, in PySCF, 3 runs (3 to 13 atoms): 17 to 107 s each on 4 vCPUs (AMD EPYC).", "vibrations by B3LYP-D4 in C-PCM water, in PySCF, 3 runs (3 to 13 atoms): 7 to 149 s each on 4 vCPUs (AMD EPYC, Intel Xeon)."]}